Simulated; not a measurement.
{"series": "Wet etching by HF₂⁻, with 4 further water molecules: Si–CH₃, with OH or F on the centre", "what_changes": "the number of F groups on the centre", "about": "These values are gathered from the members' own records, and the series may have further members that aren't given here. A pair of members is compared in the methods that have both. The methods disagree on it if two put it in opposite orders, each by more than any stated margin, and it's otherwise too close to tell if one is within that margin. Signs are counted likewise. A percentage is null where the mean size is within the margin. Agreement between methods doesn't show that they're right.", "quantities": [{"quantity": "the free-energy barrier at 25 °C, in kJ/mol, as the largest rise from the separate reactants, their complex or an intermediate", "methods_and_checks": ["Each cluster is a free molecule, whose name gives the bond that breaks after a dash, or as atoms 1 and 2 of its SMILES, and one step's rate isn't a film's etch rate. The functionals' values are def2-TZVPD single points by PySCF 2.15.1, in SMD water unless another continuum is named, on B3LYP-D4's structures, which a learned potential proposed, and with B3LYP-D4's vibrations. Any CCSD(T) is Psi4 1.11's DLPNO, with MP2's correction to the basis limit and ωB97M-V's solvation. The separate reactants are the cluster alone, and the etchant with its waters, each at 1 mol/L but for water, which is pure. Every method's barrier is along the path whose top is the lowest found by ωB97M-V, though it may start from a minimum beside that path, and every method's highest free energy is on that same path, which needn't be the lowest by the other methods. These calculations missed their check against measurements. ωB97M-V's barriers are 13 kJ/mol (17%) off on average for molecules in water, and order 49 of 53 clearly different pairs rightly, but its differences are about as far off as the measured ones are large. Against films' etch rates it's 27 kJ/mol (30%) off for Si, Ge and their compounds, and 44 (54%) too low for metals' oxides. It orders only 24 of 35 clear pairs of films rightly, and wrongly makes nitride faster than silica in dilute HF, and Ge slower than Si in H₂O₂."], "members": [{"member": "Si(OH)₃–CH₃", "note": "Associative.", "ωB97M-V": 161.1, "PBE0-D3(BJ)": 160.8, "r²SCAN-D4": 142.8, "LC-ωPBE-D3(BJ)": 172.5, "CCSD(T)": 171.0, "ωB97M-V in C-PCM": 156.4}, {"member": "SiF₃–CH₃", "note": "Associative.", "ωB97M-V": 115.7, "PBE0-D3(BJ)": 121.4, "r²SCAN-D4": 97.4, "LC-ωPBE-D3(BJ)": 125.3, "CCSD(T)": 132.4, "ωB97M-V in C-PCM": 116.6}], "agreement": {"margin": 4.0, "all methods": {"on_each_member's_sign": {"agree": 2, "disagree": 0}, "on_each_pair's_order": {"agree": 1, "disagree": 0}}, "PBE0-D3(BJ) against ωB97M-V": {"on_each_member's_sign": {"agree": 2, "disagree": 0}, "on_each_pair's_order": {"agree": 1, "disagree": 0}, "mean_difference": 2.7, "mean_absolute_difference_as_percent_of_the_mean_size": 2.2, "mean_absolute_difference_in_changes_between_members_as_percent_of_their_mean_size": 13.2}, "r²SCAN-D4 against ωB97M-V": {"on_each_member's_sign": {"agree": 2, "disagree": 0}, "on_each_pair's_order": {"agree": 1, "disagree": 0}, "mean_difference": -18.3, "mean_absolute_difference_as_percent_of_the_mean_size": 13.2, "mean_absolute_difference_in_changes_between_members_as_percent_of_their_mean_size": 0.0}, "LC-ωPBE-D3(BJ) against ωB97M-V": {"on_each_member's_sign": {"agree": 2, "disagree": 0}, "on_each_pair's_order": {"agree": 1, "disagree": 0}, "mean_difference": 10.5, "mean_absolute_difference_as_percent_of_the_mean_size": 7.6, "mean_absolute_difference_in_changes_between_members_as_percent_of_their_mean_size": 4.0}, "CCSD(T) against ωB97M-V": {"on_each_member's_sign": {"agree": 2, "disagree": 0}, "on_each_pair's_order": {"agree": 1, "disagree": 0}, "mean_difference": 13.3, "mean_absolute_difference_as_percent_of_the_mean_size": 9.6, "mean_absolute_difference_in_changes_between_members_as_percent_of_their_mean_size": 15.0}, "ωB97M-V in C-PCM against ωB97M-V": {"on_each_member's_sign": {"agree": 2, "disagree": 0}, "on_each_pair's_order": {"agree": 1, "disagree": 0}, "mean_difference": -1.9, "mean_absolute_difference_as_percent_of_the_mean_size": 2.0, "mean_absolute_difference_in_changes_between_members_as_percent_of_their_mean_size": 12.3}}}, {"quantity": "the path's highest free energy above the separate reactants at 25 °C, in kJ/mol", "methods_and_checks": ["Each cluster is a free molecule, whose name gives the bond that breaks after a dash, or as atoms 1 and 2 of its SMILES, and one step's rate isn't a film's etch rate. The functionals' values are def2-TZVPD single points by PySCF 2.15.1, in SMD water unless another continuum is named, on B3LYP-D4's structures, which a learned potential proposed, and with B3LYP-D4's vibrations. Any CCSD(T) is Psi4 1.11's DLPNO, with MP2's correction to the basis limit and ωB97M-V's solvation. The separate reactants are the cluster alone, and the etchant with its waters, each at 1 mol/L but for water, which is pure. Every method's barrier is along the path whose top is the lowest found by ωB97M-V, though it may start from a minimum beside that path, and every method's highest free energy is on that same path, which needn't be the lowest by the other methods. These calculations missed their check against measurements. ωB97M-V's barriers are 13 kJ/mol (17%) off on average for molecules in water, and order 49 of 53 clearly different pairs rightly, but its differences are about as far off as the measured ones are large. Against films' etch rates it's 27 kJ/mol (30%) off for Si, Ge and their compounds, and 44 (54%) too low for metals' oxides. It orders only 24 of 35 clear pairs of films rightly, and wrongly makes nitride faster than silica in dilute HF, and Ge slower than Si in H₂O₂."], "members": [{"member": "Si(OH)₃–CH₃", "ωB97M-V": 161.1, "PBE0-D3(BJ)": 160.8, "r²SCAN-D4": 142.8, "LC-ωPBE-D3(BJ)": 172.5, "CCSD(T)": 171.0, "ωB97M-V in C-PCM": 156.4}, {"member": "SiF₃–CH₃", "ωB97M-V": 115.7, "PBE0-D3(BJ)": 121.4, "r²SCAN-D4": 97.4, "LC-ωPBE-D3(BJ)": 125.3, "CCSD(T)": 132.4, "ωB97M-V in C-PCM": 116.6}], "agreement": {"margin": 4.0, "all methods": {"on_each_member's_sign": {"agree": 2, "disagree": 0}, "on_each_pair's_order": {"agree": 1, "disagree": 0}}, "PBE0-D3(BJ) against ωB97M-V": {"on_each_member's_sign": {"agree": 2, "disagree": 0}, "on_each_pair's_order": {"agree": 1, "disagree": 0}, "mean_difference": 2.7, "mean_absolute_difference_as_percent_of_the_mean_size": 2.2, "mean_absolute_difference_in_changes_between_members_as_percent_of_their_mean_size": 13.2}, "r²SCAN-D4 against ωB97M-V": {"on_each_member's_sign": {"agree": 2, "disagree": 0}, "on_each_pair's_order": {"agree": 1, "disagree": 0}, "mean_difference": -18.3, "mean_absolute_difference_as_percent_of_the_mean_size": 13.2, "mean_absolute_difference_in_changes_between_members_as_percent_of_their_mean_size": 0.0}, "LC-ωPBE-D3(BJ) against ωB97M-V": {"on_each_member's_sign": {"agree": 2, "disagree": 0}, "on_each_pair's_order": {"agree": 1, "disagree": 0}, "mean_difference": 10.5, "mean_absolute_difference_as_percent_of_the_mean_size": 7.6, "mean_absolute_difference_in_changes_between_members_as_percent_of_their_mean_size": 4.0}, "CCSD(T) against ωB97M-V": {"on_each_member's_sign": {"agree": 2, "disagree": 0}, "on_each_pair's_order": {"agree": 1, "disagree": 0}, "mean_difference": 13.3, "mean_absolute_difference_as_percent_of_the_mean_size": 9.6, "mean_absolute_difference_in_changes_between_members_as_percent_of_their_mean_size": 15.0}, "ωB97M-V in C-PCM against ωB97M-V": {"on_each_member's_sign": {"agree": 2, "disagree": 0}, "on_each_pair's_order": {"agree": 1, "disagree": 0}, "mean_difference": -1.9, "mean_absolute_difference_as_percent_of_the_mean_size": 2.0, "mean_absolute_difference_in_changes_between_members_as_percent_of_their_mean_size": 12.3}}}]}